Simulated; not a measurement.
{"material": "Cmce Bi₂TeO₆(010) on Fm-3m Cs₂PbCl₆(100)", "family": "junctions of semiconductors and insulators", "design": {"substrate": "Cs2PbCl6", "film": "Bi2TeO6", "fit": 1}, "method": "One abrupt interface between two stoichiometric slabs in vacuum, at 0 K, with the film strained to the substrate. Indices are on the axes of each space group's standard setting. Each crystal was relaxed beforehand in r²SCAN+rVV10 in VASP. The learned potential PET-MAD ranked its faces and endings, and with D3 chose the arrangement, and but for magnetic metals and some other magnets set the film's thinning and inner displacements and each slab's far face, which DFT holds as they are. r²SCAN+rVV10 in our DFT code (PAW, 480 eV, dipole correction) relaxed up to 6 Å on each side of the interface, and the same atoms of each slab alone, for up to three pairs of endings. The values are those of the pair with the highest work of separation less the cost of its two cuts, which is the potential's less what the bare slabs gain in DFT. Band edges are those of the unstrained bulk crystals in HSE06, plus any spin–orbit shift from r²SCAN in VASP, lined up by the atoms' potentials in each slab's middle, and followed to the interface along any field there.", "check_against_measurements": {"summary": "The valence offsets were compared with published measurements on 103 pairs, whatever face was measured, and the conduction offsets on 40, many of them derived from measured gaps. They were 0.91 and 0.93 eV off (root mean square). Half of the valence offsets were within 0.38 eV, but 19 missed by over 1 eV, and the worst by 3.9 eV. Sorted afterwards, those with a face that is said to be made neutral by a partly filled plane, or with a warning of a field, did no better than predicting no change, and those with a gap of over 6 eV were about 1.2 eV off. The work and the dipole are unchecked. About a fifth of the library was added after this comparison: most of its magnets, ordered alloys and semimetals, every crystal of over 24 atoms, and those with Pr, Nd or a noble gas.", "properties": {"valence offset": {"bar": "missed, with a mean error in a change of 0.92 eV, against a bar of 0.35 and 1.76 for predicting no change", "least_change_taken_as_resolved": "0.95 eV"}, "conduction offset": {"bar": "missed, with a mean error in a change of 0.70 eV, against a bar of 0.35 and 1.42 for predicting no change", "least_change_taken_as_resolved": "0.95 eV"}}}, "known_limit": "Our DFT code often warns that a k-mesh, which is shifted off Γ, lacks the crystal's symmetry. For 107 bulk crystals with that warning, the HSE06 gaps were within 0.1 eV of VASP's. Its effect on the slabs is untested.", "warnings": ["Nothing tests how far the two crystals would react in time, or whether this interface could be grown. Other faces, endings or oxygen contents can give very different values."], "caution": "Some of these results are doubtful; see the notes after them.", "substrate": {"formula": "Cs2PbCl6", "space_group": "Fm-3m", "lattice_lengths_A": [10.377, 10.377, 10.377], "face": "(100)", "cells_in_the_ending": 1, "outer_planes_before_relaxing": "CsCl, PbCl₄ at 2.6 Å (the cut goes through a plane of Cs₂Cl₂, and leaves it partly filled, with CsCl)", "on_the_relaxed_bare_face": "each element's outermost atom lies at a depth of 0.0 Å for Cl, 0.3 Å for Cs and 2.6 Å for Pb", "hse06_gap_eV": 2.42, "r2scan_rvv10_gap_without_spin_orbit_coupling_eV": 1.59, "spin_orbit_coupling_included": true, "bare_ionisation_energy_eV": 6.82, "bare_electron_affinity_eV": 4.39}, "film": {"formula": "Bi2TeO6", "space_group": "Cmce", "lattice_lengths_A": [5.362, 16.491, 5.373], "face": "(010)", "cells_in_the_ending": 1, "outer_planes_before_relaxing": "O₂, Bi₂ at 1.3 Å, O₂ at 2.3 Å (the cut goes through a plane of O₄, and leaves it partly filled, with O₂)", "on_the_relaxed_bare_face": "each element's outermost atom lies at a depth of 0.0 Å for O, 0.8 Å for Bi and 4.2 Å for Te", "note": "The lattice lengths are the unstrained crystal's, and the bare levels the strained film's.", "hse06_gap_eV": 2.97, "r2scan_rvv10_gap_without_spin_orbit_coupling_eV": 2.15, "spin_orbit_coupling_included": true, "bare_ionisation_energy_eV": 7.42, "bare_electron_affinity_eV": 4.45}, "fit": "2 cells of Bi₂TeO₆(010) on 1 of Cs₂PbCl₆(100), with [10-1] along [011], in 53.8 Å² and 144 atoms; the film is strained by −3.2% and −3.4% in the plane and +3.7% along its normal", "values": {"valence_offset_eV": 0.64, "conduction_offset_eV": 1.19, "work_of_separation_J_per_m2": 0.32, "shortest_distance_across_A": 2.85, "interface_dipole_eV": 1.25, "alignment": "staggered (type II), with the lower conduction edge in Cs₂PbCl₆ and the higher valence edge in Bi₂TeO₆"}, "standard_errors": {}, "definitions": {"valence_offset_eV": "The film's valence edge less the substrate's.", "conduction_offset_eV": "The film's conduction edge less the substrate's.", "work_of_separation_J_per_m2": "The energy to part the interface into two relaxed slabs, with the film still strained.", "shortest_distance_across_A": "The shortest distance between an atom of the substrate and one of the film.", "interface_dipole_eV": "How far joining raises the film's levels against the substrate's, from where a common vacuum level puts them."}, "search": ["the learned potential PET-MAD, with D3's dispersion, relaxed 32 placings, and has a work of separation of 0.32 J/m² for this one", "Cs₂PbCl₆ ends, before relaxing and in one cell of its face, in CsCl, PbCl₄ at 2.6 Å (the cut goes through a plane of Cs₂Cl₂, and leaves it partly filled, with CsCl)", "Bi₂TeO₆ ends, before relaxing and in one cell of its face, in O₂, Bi₂ at 1.3 Å, O₂ at 2.3 Å (the cut goes through a plane of O₄, and leaves it partly filled, with O₂)"], "other_endings": [], "bonding": "shortest distance across 2.85 Å (O–Cs, the film's atom first); contacts within 1.17 times their covalent radii and 0.7 Å of both atoms' shortest: O–Cs 3.7 per nm² at 2.85–3.10 Å", "structure": {"cell_A": [[7.337, 0.0, 0.0], [0.0, 7.337, 0.0], [0.0, 0.0, 64.0]], "symbols": "Cs Cl Pb Cl Cl Cl Cl Cl Cs Cs Cl Pb Cl Cl Cl Cl Cl Cs Cs Cl Pb Cl Cl Cl Cl Cl Cs Cs Cl Pb Cl Cl Cl Cl Cl Cs O O Bi Bi O O O O Te Te O O O O Bi Bi O O O O Bi Bi O O O O Te Te O O O O Bi Bi O O O O Bi Bi O O O O Te Te O O O O Bi Bi O O O O Bi Bi O O O O Te Te O O O O Bi Bi O O O O Bi Bi O O O O Te Te O O O O Bi Bi O O O O Bi Bi O O O O Te Te O O O O Bi Bi O O", "substrate_atoms": 36, "positions_from_the_learned_potential_A": [[3.66, 7.33, 8.06], [3.67, 3.66, 7.75], [3.67, 3.66, 10.32], [1.88, 5.46, 10.33], [5.45, 1.86, 10.33], [1.89, 1.86, 10.33], [5.45, 5.46, 10.33], [3.67, 3.67, 12.86], [0.01, 3.66, 12.93], [3.67, 7.33, 12.99], [7.34, 7.33, 13.03], [0.0, 0.0, 15.57], [5.54, 1.8, 15.57], [1.8, 5.54, 15.57], [5.54, 5.54, 15.57], [1.8, 1.8, 15.57], [0.0, -0.0, 18.12], [3.67, -0.0, 18.17], [-0.0, 3.67, 18.17], [3.67, 3.67, 18.22], [3.67, 3.67, 20.76], [1.87, 5.47, 20.76], [5.47, 1.87, 20.76], [1.87, 1.87, 20.76], [5.47, 5.47, 20.76], [3.67, 3.67, 23.31], [0.0, 3.66, 23.33], [3.67, 7.33, 23.36], [0.01, 7.32, 23.41], [0.0, 0.01, 25.94], [5.53, 1.78, 25.93], [1.76, 5.55, 26.03], [5.51, 5.6, 26.04], [1.8, 1.78, 26.03], [7.27, 0.08, 28.76], [7.22, 3.63, 28.26], [4.06, 4.91, 56.24], [6.65, 5.99, 56.25], [5.79, 4.37, 55.28], [6.1, 0.39, 55.29], [4.95, 5.97, 53.91], [4.03, 3.2, 53.92], [2.55, 5.85, 52.7], [3.92, 0.8, 52.66], [4.38, 6.28, 52.14], [4.36, 2.64, 52.14], [6.2, 6.75, 51.62], [4.84, 4.45, 51.65], [3.99, 6.49, 50.29], [0.97, 5.97, 50.3], [2.58, 0.79, 49.22], [2.52, 4.49, 49.2], [4.37, 0.8, 47.95], [2.54, 6.32, 47.96], [6.21, 6.29, 47.79], [4.38, 4.46, 47.77], [0.66, 6.31, 46.52], [4.39, 6.28, 46.53], [2.92, 4.27, 45.41], [5.93, 4.77, 45.42], [4.36, 0.36, 44.03], [2.1, 6.3, 43.97], [2.52, 4.46, 43.58], [6.19, 4.46, 43.57], [4.35, 4.88, 43.13], [6.61, 6.29, 43.19], [2.15, 4.66, 41.74], [2.81, 0.46, 41.75], [0.74, 6.29, 40.67], [4.35, 6.33, 40.64], [2.53, 6.3, 39.4], [4.37, 0.81, 39.41], [4.38, 4.46, 39.24], [6.21, 6.3, 39.22], [6.17, 4.47, 37.97], [6.23, 0.77, 37.98], [4.75, 6.11, 36.85], [4.1, 2.93, 36.86], [2.54, 5.82, 35.49], [3.89, 0.79, 35.46], [4.38, 6.3, 35.0], [0.7, 6.3, 35.02], [6.22, 6.78, 34.52], [4.86, 4.43, 34.61], [3.92, 6.52, 33.2], [4.74, 2.25, 33.22], [1.06, 0.42, 31.34], [2.33, 4.6, 31.99], [2.6, 1.83, 31.25], [2.58, 6.43, 30.88], [0.39, 1.24, 56.24], [2.98, 2.32, 56.25], [2.12, 0.7, 55.28], [2.44, 4.06, 55.29], [1.28, 2.3, 53.91], [0.36, 6.87, 53.92], [6.22, 2.19, 52.7], [0.26, 4.47, 52.66], [0.71, 2.61, 52.14], [0.7, 6.31, 52.14], [2.53, 3.08, 51.62], [1.17, 0.78, 51.65], [0.32, 2.82, 50.29], [4.64, 2.3, 50.3], [6.25, 4.46, 49.22], [6.19, 0.83, 49.2], [0.7, 4.47, 47.95], [6.2, 2.65, 47.96], [2.54, 2.62, 47.79], [0.71, 0.79, 47.77], [4.33, 2.64, 46.52], [0.72, 2.61, 46.53], [6.59, 0.6, 45.41], [2.27, 1.1, 45.42], [0.69, 4.03, 44.03], [5.76, 2.63, 43.97], [6.19, 0.79, 43.58], [2.52, 0.79, 43.57], [0.68, 1.21, 43.13], [2.94, 2.62, 43.19], [5.82, 0.99, 41.74], [6.47, 4.13, 41.75], [4.41, 2.62, 40.67], [0.69, 2.66, 40.64], [6.2, 2.63, 39.4], [0.7, 4.48, 39.41], [0.71, 0.79, 39.24], [2.55, 2.63, 39.22], [2.5, 0.8, 37.97], [2.56, 4.44, 37.98], [1.09, 2.44, 36.85], [0.43, 6.6, 36.86], [6.22, 2.17, 35.5], [0.22, 4.46, 35.4], [0.7, 2.61, 35.01], [4.35, 2.6, 35.03], [2.53, 3.12, 34.53], [1.21, 0.78, 34.55], [0.33, 2.85, 33.15], [0.97, 5.9, 33.17], [6.18, 4.03, 32.08], [4.46, 0.88, 31.5], [0.57, 4.44, 30.92], [5.67, 2.53, 30.75]], "relaxed_positions_A": [[3.66, 7.33, 8.06], [3.67, 3.66, 7.75], [3.67, 3.66, 10.32], [1.88, 5.46, 10.33], [5.45, 1.86, 10.33], [1.89, 1.86, 10.33], [5.45, 5.46, 10.33], [3.67, 3.67, 12.86], [0.01, 3.66, 12.93], [3.67, 7.33, 12.99], [7.34, 7.33, 13.03], [0.0, 0.0, 15.57], [5.54, 1.8, 15.57], [1.8, 5.54, 15.57], [5.54, 5.54, 15.57], [1.8, 1.8, 15.57], [0.0, 0.0, 18.12], [3.67, 0.0, 18.17], [0.0, 3.67, 18.17], [3.67, 3.67, 18.22], [3.67, 3.67, 20.76], [1.87, 5.47, 20.76], [5.47, 1.87, 20.76], [1.87, 1.87, 20.76], [5.47, 5.47, 20.76], [3.66, 3.67, 23.31], [-0.0, 3.66, 23.35], [3.66, 7.33, 23.38], [0.01, 7.31, 23.43], [-0.02, -0.01, 25.97], [5.51, 1.75, 25.91], [1.76, 5.54, 26.02], [5.51, 5.56, 25.97], [1.78, 1.77, 26.0], [7.23, 0.03, 28.68], [7.2, 3.6, 28.25], [4.07, 4.92, 56.2], [6.66, 6.01, 56.21], [5.8, 4.39, 55.24], [6.11, 0.4, 55.25], [4.96, 5.99, 53.87], [4.04, 3.21, 53.88], [2.56, 5.87, 52.66], [3.93, 0.82, 52.62], [4.39, 6.3, 52.1], [4.37, 2.65, 52.1], [6.21, 6.77, 51.58], [4.85, 4.47, 51.61], [4.0, 6.51, 50.26], [0.98, 5.98, 50.26], [2.59, 0.8, 49.18], [2.53, 4.51, 49.16], [4.38, 0.82, 47.91], [2.55, 6.33, 47.92], [6.22, 6.31, 47.75], [4.39, 4.48, 47.73], [0.67, 6.32, 46.49], [4.4, 6.29, 46.49], [2.93, 4.29, 45.37], [5.94, 4.78, 45.38], [4.37, 0.38, 43.99], [2.1, 6.31, 43.93], [2.53, 4.47, 43.54], [6.2, 4.47, 43.53], [4.36, 4.9, 43.09], [6.62, 6.3, 43.15], [2.16, 4.67, 41.7], [2.81, 0.48, 41.71], [0.75, 6.31, 40.63], [4.36, 6.34, 40.6], [2.54, 6.32, 39.36], [4.38, 0.83, 39.37], [4.39, 4.47, 39.2], [6.22, 6.31, 39.18], [6.18, 4.49, 37.93], [6.24, 0.79, 37.94], [4.76, 6.12, 36.81], [4.11, 2.95, 36.82], [2.55, 5.86, 35.45], [3.93, 0.81, 35.42], [4.4, 6.31, 34.97], [0.72, 6.32, 34.99], [6.23, 6.77, 34.49], [4.86, 4.44, 34.59], [3.94, 6.53, 33.19], [4.76, 2.27, 33.2], [1.08, 0.4, 31.39], [2.32, 4.6, 31.96], [2.6, 1.81, 31.32], [2.57, 6.43, 30.86], [0.4, 1.26, 56.2], [2.99, 2.34, 56.21], [2.13, 0.72, 55.24], [2.44, 4.07, 55.25], [1.29, 2.32, 53.87], [0.37, 6.88, 53.88], [6.22, 2.2, 52.66], [0.26, 4.48, 52.62], [0.72, 2.63, 52.1], [0.7, 6.32, 52.1], [2.54, 3.1, 51.58], [1.18, 0.8, 51.61], [0.33, 2.84, 50.26], [4.65, 2.31, 50.26], [6.26, 4.47, 49.18], [6.2, 0.84, 49.16], [0.71, 4.48, 47.91], [6.21, 2.66, 47.92], [2.55, 2.64, 47.75], [0.72, 0.81, 47.73], [4.34, 2.65, 46.49], [0.73, 2.62, 46.49], [6.6, 0.62, 45.37], [2.27, 1.12, 45.38], [0.7, 4.04, 43.99], [5.77, 2.64, 43.93], [6.2, 0.81, 43.54], [2.53, 0.8, 43.53], [0.69, 1.23, 43.09], [2.95, 2.63, 43.15], [5.83, 1.0, 41.7], [6.48, 4.15, 41.71], [4.42, 2.64, 40.63], [0.69, 2.68, 40.6], [6.21, 2.65, 39.36], [0.71, 4.5, 39.37], [0.72, 0.8, 39.2], [2.55, 2.64, 39.18], [2.51, 0.82, 37.93], [2.57, 4.46, 37.94], [1.09, 2.45, 36.81], [0.44, 6.62, 36.82], [6.24, 2.21, 35.46], [0.26, 4.49, 35.35], [0.72, 2.63, 34.98], [4.37, 2.62, 35.0], [2.54, 3.12, 34.51], [1.19, 0.8, 34.51], [0.36, 2.88, 33.13], [1.0, 5.94, 33.14], [6.18, 4.03, 32.05], [4.49, 0.88, 31.51], [0.57, 4.44, 30.89], [5.66, 2.54, 30.72]], "largest_force_eV_per_A": 0.069}, "notes_on_the_results": {"warnings": ["Cs₂PbCl₆'s bare levels, and so the dipole, are those of its partly filled plane, and may be far from a real surface's. So may the line-up, where the crystals hardly bond.", "The slab of Bi₂TeO₆ carries a field, by which its levels are put 0.14 eV higher at the interface than in its middle. The values are less sure for that.", "Bi₂TeO₆'s bare levels, and so the dipole, are those of its partly filled plane, and may be far from a real surface's. So may the line-up, where the crystals hardly bond.", "The joined cell has rearranged, moving an atom of O in Bi₂TeO₆ by 2.1 Å, and another search could end elsewhere.", "Alone, the slab of Bi₂TeO₆ has rearranged, moving an atom of O by 2.3 Å. Its bare levels are that slab's, and the work is measured against it.", "In the joined cell, through much of the slab of Bi₂TeO₆, some distances between neighbours have changed by about 0.8 Å beyond any strain, so it may no longer have the structure that is named."]}, "run_times": ["structure search with the learned potential PET-MAD and D3 (144 atoms): 673 s on 16 vCPUs (AMD EPYC).", "r²SCAN+rVV10 potentials and edges of a bulk crystal in our DFT code, 2 runs (9 to 18 atoms): 6 to 8 s each on 16 vCPUs (AMD EPYC).", "HSE06 band edges of a bulk crystal in our DFT code, 2 runs (9 to 18 atoms): 17 to 26 s each on 16 vCPUs (Intel Xeon).", "r²SCAN+rVV10 relaxation of a slab in our DFT code, 3 runs (36 to 144 atoms): 29 to 441 s each on 16 vCPUs (Intel Xeon).", "r²SCAN+rVV10 single point of a slab in our DFT code, 3 runs (36 to 144 atoms): 29 to 383 s each on 16 vCPUs (Intel Xeon)."]}